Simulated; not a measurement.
{"material": "P6₃/mmc Cr₂AlC(0001) on C2/c ZnSiO₃(100)", "family": "metals on semiconductors and insulators", "design": {"substrate": "ZnSiO3", "film": "Cr2AlC", "fit": 1}, "method": "One abrupt interface between two stoichiometric slabs in vacuum, at 0 K, with the film strained to the substrate. Indices are on the axes of each space group's standard setting. Each crystal was relaxed beforehand in r²SCAN+rVV10 in VASP. The learned potential PET-MAD ranked its faces and endings, and with D3 chose the arrangement, and but for magnetic metals and some other magnets set the film's thinning and inner displacements and each slab's far face, which DFT holds as they are. r²SCAN+rVV10 in our DFT code (PAW, 480 eV, dipole correction) relaxed up to 6 Å on each side of the interface, and the same atoms of each slab alone, for up to three pairs of endings. The values are those of the pair with the highest work of separation less the cost of its two cuts, which is the potential's less what the bare slabs gain in DFT. Band edges are those of the unstrained bulk crystals in HSE06, plus any spin–orbit shift from r²SCAN in VASP, lined up by the atoms' potentials in each slab's middle, and followed to the interface along any field there.", "check_against_measurements": {"summary": "The barriers were compared with published measurements on 249 pairs, whatever face was measured and with a pair's two barriers related by its measured gap, and were 0.45 eV off for electrons and 0.53 for holes (root mean square), with the largest misses on wide gaps. Their differences between two substrates under one metal beat predicting none, though for electrons only narrowly without the gaps of over 5 eV, but those between two metals on one substrate didn't: they were 0.44 eV off against 0.38, though 70% of those measured at 0.2 eV or more had the right sign. The works were compared with those of 62 pairs, mostly from liquid drops on ceramics or glass and then raised by 28% (the median by which the solid metals' calculated surface energies exceed their liquids' measured surface tensions), and were 0.76 J/m² too high on average, most of all on nitrides, SiC and diamond, and their differences were worse than predicting none (1.04 against 0.54 J/m²). The dipole is unchecked. Where two metals' barriers were calculated to differ by 0.65 eV or more, the measured difference was typically a third of that, so a ranking of metals is the calculation's, and may not hold in real contacts. The 25 electron barriers that were calculated at 0.6 eV or less, with 1.5 eV or more for holes, were 0.5 eV too low on average. About a fifth of the library was added after this comparison: most of its magnets, ordered alloys and semimetals, every crystal of over 24 atoms, and those with Pr, Nd or a noble gas. Eleven electron barriers with those metals, seven of them Cr's, were then 0.77 eV off, or 0.43 without Cr on BN, which was 2.2 eV too low. Three more were stopped unfinished.", "properties": {"electron barrier": {"bar": "missed, with an error in a change of substrate of 0.63 eV, against a bar of 0.40 and 1.31 for predicting no change", "least_change_taken_as_resolved": "0.65 eV"}, "hole barrier": {"bar": "missed, with an error in a change of substrate of 0.80 eV, against a bar of 0.40 and 1.71 for predicting no change", "least_change_taken_as_resolved": "0.8 eV"}}, "failed": {"a barrier's change between two metals on one substrate": "an error of 0.44 eV, against a bar of 0.40 and 0.38 for predicting no change", "work of separation": "an error in a change of 1.04 J/m², against a bar of 0.45 and 0.54 for predicting no change"}}, "known_limit": "Against measurements of liquid metals on crystals with a gap, this method's works of separation did worse than predicting no change. They are those of ideal, clean faces, and can be many times the measured ones, above all on diamond, SiC and nitrides.", "warnings": ["Cr₂AlC is taken to have no magnetic order, and so has no spin here, whether or not r²SCAN would give it a moment.", "Nothing tests how far the two crystals would react in time, or whether this interface could be grown. Other faces, endings or oxygen contents can give very different values."], "caution": "Some of these results are doubtful; see the notes after them.", "substrate": {"formula": "ZnSiO3", "space_group": "C2/c", "lattice_lengths_A": [9.714, 9.108, 5.284], "face": "(100)", "cells_in_the_ending": 1, "outer_planes_before_relaxing": "Zn₂, O₆ at 1.2 Å, Si₂ at 1.8 Å, Si₂ at 2.8 Å (the cut goes through a plane of Zn₄, and leaves it partly filled, with Zn₂)", "on_the_relaxed_bare_face": "each element's outermost atom lies at a depth of 0.0 Å for Zn, 0.2 Å for O and 1.0 Å for Si", "hse06_gap_eV": 5.55, "r2scan_rvv10_gap_without_spin_orbit_coupling_eV": 4.15, "spin_orbit_coupling_included": true, "bare_ionisation_energy_eV": 7.77, "bare_electron_affinity_eV": 2.22}, "film": {"formula": "Cr2AlC", "space_group": "P6_3/mmc", "lattice_lengths_A": [2.824, 2.824, 12.603], "face": "(0001)", "cells_in_the_ending": 1, "outer_planes_before_relaxing": "Cr, C at 1.1 Å, Cr at 2.1 Å", "on_the_relaxed_bare_face": "each element's outermost atom lies at a depth of 0.0 Å for Cr, 1.0 Å for C and 4.1 Å for Al", "note": "The lattice lengths are the unstrained crystal's, and the bare levels the strained film's.", "bare_work_function_eV": 4.62}, "fit": "13 cells of Cr₂AlC(0001) on 2 of ZnSiO₃(100), with [7-5-20] along [01-1], in 96.3 Å² and 264 atoms; the film is strained by +3.8% and +3.3% in the plane and −2.9% along its normal", "values": {"electron_barrier_eV": 1.01, "hole_barrier_eV": 4.54, "work_of_separation_J_per_m2": 1.99, "shortest_distance_across_A": 2.01, "interface_dipole_eV": 1.39}, "standard_errors": {}, "definitions": {"electron_barrier_eV": "The substrate's conduction edge less the Fermi level.", "hole_barrier_eV": "The Fermi level less the substrate's valence edge.", "work_of_separation_J_per_m2": "The energy to part the interface into two relaxed slabs, with the film still strained.", "shortest_distance_across_A": "The shortest distance between an atom of the substrate and one of the film.", "interface_dipole_eV": "How far joining raises the film's levels against the substrate's, from where a common vacuum level puts them."}, "search": ["the learned potential PET-MAD, with D3's dispersion, relaxed 64 placings of 2 pairs of endings, and has a work of separation of 2.00 J/m² for this one", "ZnSiO₃ ends, before relaxing and in one cell of its face, in Zn₂, O₆ at 1.2 Å, Si₂ at 1.8 Å, Si₂ at 2.8 Å (the cut goes through a plane of Zn₄, and leaves it partly filled, with Zn₂)", "Cr₂AlC ends, before relaxing and in one cell of its face, in Cr, C at 1.1 Å, Cr at 2.1 Å"], "other_endings": ["in the same DFT with Cr₂AlC ending in Al, Cr at 2.1 Å, which ranks 0.54 J/m² behind: electron barrier 1.18 eV, hole barrier 4.37 eV, dipole +1.11 eV and work of separation 1.44 J/m², with a bare work function of 4.52 eV for Cr₂AlC and Al–O nearest across (its joined cell's furthest atom, of Zn, moved 2.05 Å; less sure, for a rearranged joined cell and a rearranged bare slab)"], "bonding": "shortest distance across 2.01 Å (Cr–O, the film's atom first); contacts within 1.17 times their covalent radii and 0.7 Å of both atoms' shortest: Cr–O 10.4 per nm² at 2.01–2.38 Å, Cr–Zn 11.4 per nm² at 2.28–2.94 Å", "structure": {"cell_A": [[5.284, 9.108, 0.0], [-5.284, 9.108, 0.0], [0.0, 0.0, 43.2]], "symbols": "Zn Zn O O O O O O Si Si Si Si O O O O O O Zn Zn Zn Zn O O O O O O Si Si Si Si O O O O O O Zn Zn Zn Zn O O O O O O Si Si Si Si O O O O O O Zn Zn Zn Zn O O O O O O Si Si Si Si O O O O O O Zn Zn Zn Zn O O O O O O Si Si Si Si O O O O O O Zn Zn Zn Zn O O O O O O Si Si Si Si O O O O O O Zn Zn Zn Zn O O O O O O Si Si Si Si O O O O O O Zn Zn Zn Zn O O O O O O Si Si Si Si O O O O O O Zn Zn Al Cr C Cr Al Cr C Cr Al Cr C Cr Al Cr C Cr Al Cr C Cr Al Cr C Cr Al Cr C Cr Al Cr C Cr Al Cr C Cr Al Cr C Cr Al Cr C Cr Al Cr C Cr Al Cr C Cr Al Cr C Cr Al Cr C Cr Al Cr C Cr Al Cr C Cr Al Cr C Cr Al Cr C Cr Al Cr C Cr Al Cr C Cr Al Cr C Cr Al Cr C Cr Al Cr C Cr Al Cr C Cr Al Cr C Cr", "substrate_atoms": 160, "positions_from_the_learned_potential_A": [[-0.11, 10.02, 7.16], [0.04, 15.67, 7.49], [0.85, 2.44, 7.49], [3.46, 6.56, 7.45], [-1.91, 9.93, 7.63], [0.7, 8.33, 7.69], [-1.24, 13.2, 7.78], [1.33, 5.0, 7.73], [0.3, 3.71, 8.22], [2.95, 5.25, 8.19], [-1.97, 9.9, 9.21], [0.71, 8.4, 9.33], [-0.45, 9.47, 9.78], [2.2, 8.81, 9.79], [0.36, 3.78, 9.85], [2.96, 5.3, 9.83], [-2.36, 11.28, 9.98], [0.28, 6.93, 9.89], [1.37, 5.46, 11.03], [-1.28, 12.66, 10.99], [1.35, 2.39, 10.99], [-1.31, 15.77, 10.96], [2.46, 6.9, 12.1], [-0.18, 11.31, 12.1], [-0.29, 14.43, 12.12], [-2.93, 12.89, 12.12], [0.68, 8.85, 12.29], [-1.96, 9.36, 12.29], [2.15, 8.33, 12.78], [-0.49, 9.88, 12.78], [-0.3, 14.44, 13.75], [-2.94, 12.89, 13.75], [1.17, 4.81, 14.25], [-1.47, 13.41, 14.25], [2.14, 8.34, 14.42], [-0.5, 9.88, 14.42], [-0.61, 15.87, 14.43], [-3.25, 11.46, 14.43], [-2.16, 10.05, 15.54], [0.48, 8.16, 15.54], [3.12, 6.95, 15.54], [0.48, 2.15, 15.54], [-1.08, 11.46, 16.64], [1.56, 6.76, 16.64], [-3.83, 9.88, 16.65], [4.09, 8.34, 16.65], [2.42, 4.3, 16.83], [-0.22, 13.92, 16.83], [-1.39, 12.89, 17.32], [1.25, 5.33, 17.32], [-3.84, 9.88, 18.29], [4.09, 8.33, 18.29], [-2.37, 9.36, 18.78], [0.27, 8.85, 18.78], [-1.41, 12.92, 18.98], [1.27, 5.35, 18.94], [1.12, 2.19, 19.0], [3.76, 6.92, 18.99], [-0.54, 14.54, 20.01], [-3.12, 12.73, 19.98], [-0.44, 11.46, 20.05], [2.19, 6.77, 20.06], [0.67, 6.89, 21.22], [-2.06, 11.19, 20.98], [3.16, 5.53, 21.37], [0.5, 4.12, 21.06], [4.54, 9.04, 21.94], [-3.48, 8.81, 21.2], [0.57, 8.31, 21.96], [-2.2, 9.73, 21.64], [3.11, 5.75, 22.97], [0.69, 4.0, 22.66], [-0.92, 13.9, 23.55], [1.61, 5.14, 23.48], [0.44, 8.27, 23.56], [-2.33, 9.66, 23.25], [3.22, 7.18, 23.69], [1.45, 2.61, 22.77], [4.48, 8.81, 24.09], [-2.09, 11.52, 23.94], [-0.11, 0.92, 7.16], [0.04, 6.56, 7.49], [0.85, 11.55, 7.49], [-1.83, 6.56, 7.45], [3.38, 9.93, 7.63], [-4.59, 8.33, 7.69], [-1.24, 4.09, 7.78], [1.33, 14.11, 7.73], [0.3, 12.82, 8.22], [-2.33, 5.25, 8.19], [3.31, 9.9, 9.21], [-4.58, 8.4, 9.33], [4.83, 9.47, 9.78], [-3.08, 8.81, 9.79], [0.36, 12.88, 9.85], [-2.33, 5.3, 9.83], [2.93, 11.28, 9.98], [0.28, 16.04, 9.89], [1.37, 14.57, 11.03], [-1.28, 3.56, 10.99], [1.35, 11.49, 10.99], [-1.31, 6.66, 10.96], [-2.83, 6.9, 12.1], [-0.18, 2.2, 12.1], [-0.29, 5.33, 12.12], [2.35, 12.89, 12.12], [-4.6, 8.85, 12.29], [3.32, 9.36, 12.29], [-3.14, 8.33, 12.78], [4.79, 9.88, 12.78], [-0.3, 5.33, 13.75], [2.35, 12.89, 13.75], [1.17, 13.92, 14.25], [-1.47, 4.3, 14.25], [-3.14, 8.34, 14.42], [4.78, 9.88, 14.42], [-0.61, 6.76, 14.43], [2.04, 11.46, 14.43], [3.12, 10.05, 15.54], [0.48, 17.27, 15.54], [-2.16, 6.95, 15.54], [0.48, 11.26, 15.54], [-1.08, 2.35, 16.64], [-3.72, 6.76, 16.64], [1.45, 9.88, 16.65], [-1.19, 8.34, 16.65], [2.42, 13.41, 16.83], [-0.22, 4.81, 16.83], [-1.39, 3.78, 17.32], [1.25, 14.44, 17.32], [1.45, 9.88, 18.29], [-1.2, 8.33, 18.29], [2.91, 9.36, 18.78], [-5.01, 8.85, 18.78], [-1.42, 3.81, 18.96], [1.23, 14.37, 18.96], [1.15, 11.29, 19.04], [-1.53, 6.93, 19.05], [-0.45, 5.58, 20.05], [2.17, 12.72, 20.09], [-0.44, 2.45, 20.03], [-3.14, 6.67, 20.07], [0.51, 15.81, 21.09], [3.37, 11.29, 21.16], [-2.21, 5.14, 21.31], [0.41, 12.85, 21.33], [-0.78, 9.0, 21.32], [1.88, 9.14, 21.47], [0.58, 17.12, 22.0], [3.13, 9.98, 22.07], [-2.11, 4.91, 22.9], [0.29, 12.87, 22.94], [-0.81, 3.95, 23.36], [1.77, 13.35, 23.54], [0.82, 16.72, 23.53], [2.89, 10.28, 23.63], [-1.83, 6.25, 23.72], [-0.1, 11.48, 23.65], [-1.48, 8.11, 23.96], [0.82, 1.61, 24.2], [-3.17, 5.77, 36.04], [-1.54, 6.23, 33.93], [-2.76, 7.4, 32.91], [-3.17, 5.77, 31.87], [-1.56, 6.26, 29.78], [-3.2, 5.79, 27.65], [-2.78, 7.47, 26.68], [-1.6, 6.27, 25.71], [0.08, 12.78, 36.04], [1.71, 13.24, 33.93], [0.49, 14.41, 32.91], [0.08, 12.77, 31.87], [1.71, 13.27, 29.79], [0.2, 12.79, 27.68], [0.51, 14.47, 26.52], [1.75, 13.25, 25.67], [-1.95, 10.67, 36.04], [-0.32, 11.14, 33.93], [-1.54, 12.31, 32.91], [-1.95, 10.67, 31.87], [-0.23, 11.15, 29.81], [-1.81, 10.63, 27.86], [-1.48, 12.3, 26.88], [-0.33, 11.24, 25.71], [2.92, 12.08, 36.04], [-0.73, 3.43, 33.93], [-1.95, 4.6, 32.91], [2.93, 12.07, 31.87], [-0.8, 3.49, 29.84], [2.9, 12.1, 27.71], [-1.94, 4.6, 26.65], [-0.68, 3.43, 25.72], [0.89, 9.97, 36.04], [2.52, 10.44, 33.93], [1.3, 11.61, 32.91], [0.89, 9.97, 31.87], [2.5, 10.44, 29.8], [0.94, 9.97, 27.62], [1.38, 11.58, 26.55], [2.67, 10.41, 25.57], [-1.14, 7.87, 36.04], [0.49, 8.34, 33.93], [-0.73, 9.5, 32.91], [-1.14, 7.87, 31.87], [0.5, 8.35, 29.77], [-1.09, 7.88, 27.67], [-0.69, 9.52, 26.6], [0.5, 8.32, 25.59], [3.74, 9.27, 36.04], [0.08, 0.63, 33.93], [4.15, 10.91, 32.91], [3.74, 9.27, 31.87], [0.02, 0.61, 29.85], [3.65, 9.23, 27.76], [4.11, 10.94, 26.76], [0.14, 0.63, 26.12], [1.7, 7.17, 36.04], [3.33, 7.64, 33.93], [2.11, 8.8, 32.91], [1.71, 7.17, 31.87], [3.3, 7.61, 29.8], [1.66, 7.16, 27.66], [2.12, 8.78, 26.56], [3.29, 7.47, 25.73], [-0.33, 5.07, 36.04], [1.3, 5.53, 33.93], [0.08, 6.7, 32.91], [-0.33, 5.07, 31.87], [1.26, 5.57, 29.82], [-0.35, 5.13, 27.71], [0.1, 6.68, 26.54], [1.38, 5.38, 25.69], [-0.73, 15.58, 36.04], [0.89, 16.04, 33.93], [-0.32, 17.21, 32.91], [-0.73, 15.57, 31.87], [0.89, 15.98, 29.82], [-0.69, 15.5, 27.71], [-0.38, 17.14, 26.79], [0.89, 16.29, 25.61], [2.52, 4.37, 36.04], [-1.14, 13.94, 33.93], [2.93, 6.0, 32.91], [2.52, 4.36, 31.87], [-1.1, 13.93, 29.82], [2.52, 4.39, 27.85], [2.92, 5.91, 26.73], [-1.17, 13.82, 25.74], [0.49, 2.27, 36.04], [-3.17, 11.84, 33.93], [0.9, 3.9, 32.91], [0.49, 2.26, 31.87], [-3.16, 11.85, 29.86], [0.38, 2.34, 27.91], [0.85, 3.92, 26.81], [-3.16, 11.81, 26.1], [-3.99, 8.57, 36.04], [-2.36, 9.04, 33.93], [-3.58, 10.2, 32.91], [-3.98, 8.57, 31.87], [-2.3, 9.0, 29.84], [-3.97, 8.5, 27.88], [-3.58, 10.25, 27.12], [-2.5, 9.24, 25.88]], "relaxed_positions_A": [[-0.11, 10.02, 7.16], [0.04, 15.67, 7.49], [0.85, 2.44, 7.49], [3.46, 6.56, 7.45], [-1.91, 9.93, 7.63], [0.7, 8.33, 7.69], [-1.24, 13.2, 7.78], [1.33, 5.0, 7.73], [0.3, 3.71, 8.22], [2.95, 5.25, 8.19], [-1.97, 9.9, 9.21], [0.71, 8.4, 9.33], [-0.45, 9.47, 9.78], [2.2, 8.81, 9.79], [0.36, 3.78, 9.85], [2.96, 5.3, 9.83], [-2.36, 11.28, 9.98], [0.28, 6.93, 9.89], [1.37, 5.46, 11.03], [-1.28, 12.66, 10.99], [1.35, 2.39, 10.99], [-1.31, 15.77, 10.96], [2.46, 6.9, 12.1], [-0.18, 11.31, 12.1], [-0.29, 14.43, 12.12], [-2.93, 12.89, 12.12], [0.68, 8.85, 12.29], [-1.96, 9.36, 12.29], [2.15, 8.33, 12.78], [-0.49, 9.88, 12.78], [-0.3, 14.44, 13.75], [-2.94, 12.89, 13.75], [1.17, 4.81, 14.25], [-1.47, 13.41, 14.25], [2.14, 8.34, 14.42], [-0.5, 9.88, 14.42], [-0.61, 15.87, 14.43], [-3.25, 11.46, 14.43], [-2.16, 10.05, 15.54], [0.48, 8.16, 15.54], [3.12, 6.95, 15.54], [0.48, 2.15, 15.54], [-1.08, 11.46, 16.64], [1.56, 6.76, 16.64], [-3.83, 9.88, 16.65], [4.09, 8.34, 16.65], [2.42, 4.3, 16.83], [-0.22, 13.92, 16.83], [-1.39, 12.89, 17.32], [1.25, 5.33, 17.32], [-3.84, 9.88, 18.29], [4.09, 8.33, 18.29], [-2.37, 9.36, 18.78], [0.27, 8.85, 18.78], [-1.41, 12.93, 18.96], [1.27, 5.35, 18.93], [1.12, 2.2, 18.98], [3.76, 6.91, 18.95], [-0.53, 14.54, 20.03], [-3.11, 12.71, 20.04], [-0.4, 11.49, 20.07], [2.21, 6.75, 20.06], [0.69, 6.91, 21.2], [-2.03, 11.19, 20.96], [3.17, 5.52, 21.36], [0.5, 4.12, 21.08], [4.48, 9.02, 21.83], [-3.52, 8.89, 21.18], [0.56, 8.33, 21.96], [-2.2, 9.73, 21.63], [3.11, 5.77, 22.97], [0.7, 3.99, 22.69], [-0.91, 13.91, 23.53], [1.6, 5.18, 23.46], [0.45, 8.28, 23.56], [-2.33, 9.68, 23.25], [3.23, 7.21, 23.65], [1.52, 2.63, 22.75], [4.44, 8.85, 24.05], [-2.04, 11.6, 23.92], [-0.11, 0.92, 7.16], [0.04, 6.56, 7.49], [0.85, 11.55, 7.49], [-1.83, 6.56, 7.45], [3.38, 9.93, 7.63], [-4.59, 8.33, 7.69], [-1.24, 4.09, 7.78], [1.33, 14.11, 7.73], [0.3, 12.82, 8.22], [-2.33, 5.25, 8.19], [3.31, 9.9, 9.21], [-4.58, 8.4, 9.33], [4.83, 9.47, 9.78], [-3.08, 8.81, 9.79], [0.36, 12.88, 9.85], [-2.33, 5.3, 9.83], [2.93, 11.28, 9.98], [0.28, 16.04, 9.89], [1.37, 14.57, 11.03], [-1.28, 3.56, 10.99], [1.35, 11.49, 10.99], [-1.31, 6.66, 10.96], [-2.83, 6.9, 12.1], [-0.18, 2.2, 12.1], [-0.29, 5.33, 12.12], [2.35, 12.89, 12.12], [-4.6, 8.85, 12.29], [3.32, 9.36, 12.29], [-3.14, 8.33, 12.78], [4.79, 9.88, 12.78], [-0.3, 5.33, 13.75], [2.35, 12.89, 13.75], [1.17, 13.92, 14.25], [-1.47, 4.3, 14.25], [-3.14, 8.34, 14.42], [4.78, 9.88, 14.42], [-0.61, 6.76, 14.43], [2.04, 11.46, 14.43], [3.12, 10.05, 15.54], [0.48, 17.27, 15.54], [-2.16, 6.95, 15.54], [0.48, 11.26, 15.54], [-1.08, 2.35, 16.64], [-3.72, 6.76, 16.64], [1.45, 9.88, 16.65], [-1.19, 8.34, 16.65], [2.42, 13.41, 16.83], [-0.22, 4.81, 16.83], [-1.39, 3.78, 17.32], [1.25, 14.44, 17.32], [1.45, 9.88, 18.29], [-1.2, 8.33, 18.29], [2.91, 9.36, 18.78], [-5.01, 8.85, 18.78], [-1.42, 3.8, 18.94], [1.24, 14.36, 18.95], [1.15, 11.31, 18.99], [-1.53, 6.92, 19.02], [-0.44, 5.61, 20.09], [2.19, 12.7, 20.11], [-0.42, 2.48, 20.06], [-3.11, 6.63, 20.07], [0.52, 15.86, 21.01], [3.35, 11.31, 21.13], [-2.19, 5.14, 21.31], [0.42, 12.88, 21.32], [-0.82, 8.95, 21.3], [1.82, 9.2, 21.42], [0.56, 17.15, 21.95], [3.1, 9.99, 22.04], [-2.09, 4.9, 22.92], [0.31, 12.88, 22.94], [-0.81, 3.91, 23.38], [1.78, 13.37, 23.54], [0.82, 16.71, 23.47], [2.89, 10.28, 23.6], [-1.75, 6.24, 23.7], [-0.08, 11.46, 23.58], [-1.48, 8.1, 23.94], [1.03, 1.35, 24.06], [-3.17, 5.78, 36.03], [-1.54, 6.24, 33.92], [-2.76, 7.41, 32.91], [-3.17, 5.78, 31.86], [-1.55, 6.27, 29.79], [-3.18, 5.8, 27.69], [-2.76, 7.45, 26.69], [-1.58, 6.26, 25.7], [0.08, 12.79, 36.03], [1.71, 13.25, 33.92], [0.49, 14.42, 32.91], [0.08, 12.78, 31.86], [1.72, 13.27, 29.81], [0.16, 12.8, 27.73], [0.52, 14.47, 26.58], [1.74, 13.26, 25.68], [-1.95, 10.68, 36.03], [-0.32, 11.15, 33.92], [-1.54, 12.32, 32.91], [-1.95, 10.68, 31.86], [-0.23, 11.16, 29.82], [-1.82, 10.66, 27.88], [-1.49, 12.31, 26.83], [-0.31, 11.21, 25.71], [2.93, 12.09, 36.03], [-0.73, 3.44, 33.92], [-1.95, 4.61, 32.91], [2.93, 12.08, 31.86], [-0.78, 3.51, 29.84], [2.91, 12.09, 27.72], [-1.96, 4.61, 26.67], [-0.71, 3.46, 25.71], [0.9, 9.98, 36.03], [2.52, 10.45, 33.92], [1.31, 11.62, 32.91], [0.9, 9.98, 31.86], [2.52, 10.45, 29.8], [0.94, 9.97, 27.66], [1.37, 11.6, 26.6], [2.63, 10.42, 25.62], [-1.14, 7.88, 36.03], [0.49, 8.35, 33.92], [-0.73, 9.51, 32.91], [-1.14, 7.88, 31.86], [0.51, 8.36, 29.79], [-1.09, 7.88, 27.71], [-0.68, 9.53, 26.65], [0.49, 8.33, 25.62], [3.74, 9.28, 36.03], [0.09, 0.64, 33.92], [4.15, 10.91, 32.91], [3.74, 9.28, 31.86], [0.03, 0.62, 29.84], [3.66, 9.24, 27.76], [4.12, 10.95, 26.74], [0.14, 0.66, 26.04], [1.71, 7.18, 36.03], [3.34, 7.65, 33.92], [2.12, 8.81, 32.91], [1.71, 7.18, 31.86], [3.31, 7.61, 29.8], [1.67, 7.17, 27.69], [2.12, 8.79, 26.59], [3.29, 7.52, 25.72], [-0.32, 5.08, 36.03], [1.3, 5.54, 33.92], [0.09, 6.71, 32.91], [-0.32, 5.07, 31.86], [1.27, 5.56, 29.81], [-0.35, 5.12, 27.72], [0.09, 6.7, 26.58], [1.34, 5.44, 25.7], [-0.73, 15.59, 36.03], [0.9, 16.05, 33.92], [-0.32, 17.22, 32.91], [-0.73, 15.58, 31.86], [0.88, 16.0, 29.83], [-0.7, 15.54, 27.73], [-0.36, 17.18, 26.78], [0.89, 16.22, 25.67], [2.52, 4.38, 36.03], [-1.13, 13.95, 33.92], [2.93, 6.01, 32.91], [2.52, 4.37, 31.86], [-1.11, 13.94, 29.82], [2.53, 4.4, 27.83], [2.92, 5.93, 26.72], [-1.14, 13.87, 25.73], [0.49, 2.28, 36.03], [-3.17, 11.85, 33.92], [0.9, 3.91, 32.91], [0.49, 2.27, 31.86], [-3.16, 11.86, 29.85], [0.38, 2.36, 27.9], [0.87, 3.92, 26.77], [-3.17, 11.79, 26.03], [-3.98, 8.58, 36.03], [-2.35, 9.05, 33.92], [-3.57, 10.21, 32.91], [-3.98, 8.58, 31.86], [-2.3, 9.01, 29.84], [-3.97, 8.51, 27.87], [-3.58, 10.26, 27.11], [-2.45, 9.21, 25.89]], "largest_force_eV_per_A": 0.059}, "notes_on_the_results": {"warnings": ["ZnSiO₃'s bare levels, and so the dipole, are those of its partly filled plane, and may be far from a real surface's. So may the line-up, where the crystals hardly bond.", "The joined cell has rearranged, moving an atom of Zn in ZnSiO₃ by 2.5 Å, and another search could end elsewhere.", "Alone, the slab of ZnSiO₃ has rearranged, moving an atom of Zn by 2.0 Å. Its bare levels are that slab's, and the work is measured against it."]}, "run_times": ["structure search with the learned potential PET-MAD and D3 (264 atoms): 1,802 s on 16 vCPUs (AMD EPYC).", "r²SCAN+rVV10 potentials and edges of a bulk crystal in our DFT code (20 atoms): 7 s on 16 vCPUs (AMD EPYC).", "HSE06 band edges of a bulk crystal in our DFT code (20 atoms): 13 s on 16 vCPUs (AMD EPYC).", "r²SCAN+rVV10 relaxation of a slab in our DFT code, 5 runs (104 to 264 atoms): 47 to 2,654 s each on 16 vCPUs (Intel Xeon).", "r²SCAN+rVV10 single point of a slab in our DFT code, 2 runs (264 atoms): 375 to 1,293 s each on 60 vCPUs (AMD EPYC, Intel Xeon).", "r²SCAN+rVV10 single point of a slab in our DFT code, 3 runs (104 to 160 atoms): 54 to 174 s each on 16 vCPUs (Intel Xeon)."]}